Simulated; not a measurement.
{"formula": "Ag3AuF12", "space_group": "P-1", "property": "orbital make-up of the electronic states", "method": {"name": "r²SCAN, with Löwdin's projections of the states", "program": "our DFT code", "known_error": "In our tests on 61 crystals, our DFT code and VASP agreed within 0.05 eV on a centre and 1 point on a share nine times in ten, but another choice of orbitals often changes a share by 10 to 60% of itself, and typically moves a centre by 0.1 eV, or by 0.3 for an early metal's d and 0.7 for a metal's p."}, "notes": ["Our DFT code projects the states on free atoms' orbitals, made orthogonal by Löwdin's method, and our own script averages over energy, so counts and shares are approximate.", "A shell's centre is the mean energy of the middle 80% of its filled states, over all its element's atoms, and its marks are the means around their 10% and 90% points. Its count includes its share of the bonds, so a formally empty shell has one too.", "What a shell has below the lowest energy that is counted, as in the 2s bands of N, O and F, is left out, so its count can be short.", "Energies are from the Fermi level, and states are counted down to −12 eV. A shell may have gaps between its marks, so its centre is a mean and needn't be a level. Weight in a distant band can pull a mark far out, and the centre too.", "Densities of states are of both spins, and are converged to about 5%, except beside narrow peaks and in dips. Those at the Fermi level are averaged over about 0.1 eV, so beside a steep edge they take in its tail.", "The rest of the states lies in shells that aren't named, such as most elements' outer s, or in no orbital, as between the atoms. Most metals' empty p shells aren't projected on, so their neighbours' counts and shares take in part of that weight.", "These states are calculated without spin–orbit coupling, which would split Au 5d.", "The remaining notes are on the crystal's structure and ground state.", "Without a U, r²SCAN can turn an insulating oxide or halide with moments into a metal.", "r²SCAN can give a metal moments that are too large, or that the real one lacks, and can choose the wrong order."], "values": {"filled_shells": {"Ag 4d": {"electrons_per_atom": 9.1, "centre_eV": -2.85, "lower_mark_eV": -5.5, "upper_mark_eV": -0.9}, "Au 5d": {"electrons_per_atom": 7.9, "centre_eV": -6.46, "lower_mark_eV": -8.3, "upper_mark_eV": -2.1}, "F 2p": {"electrons_per_atom": 5.5, "centre_eV": -3.44, "lower_mark_eV": -6.2, "upper_mark_eV": -1.4}}, "states_at_the_fermi_level_per_eV_per_atom": 0.073, "mean_states_per_eV_per_atom_in_ranges_from_the_fermi_level": {"−1.5 to 0 eV": 0.62, "−0.3 to 0 eV": 0.26, "0 to 0.3 eV": 0.059, "0 to 1.5 eV": 0.29}, "shares_at_the_fermi_level_percent": {"Ag 4d": 52, "F 2p": 43, "Au 5d": 2, "the rest": 4}, "states_at_the_fermi_level_per_eV_per_atom_of_its_element": {"Ag 4d": 0.2, "Au 5d": 0.025, "F 2p": 0.042}}, "structure": {"cell": {"a": 5.248, "b": 5.722, "c": 7.834, "alpha": 79.6, "beta": 85.96, "gamma": 87.26}, "sites": [["Ag", "1a", 0, 0, 0], ["Ag", "1b", 0, 0, 0.5], ["Ag", "1e", 0.5, 0.5, 0], ["Au", "1h", 0.5, 0.5, 0.5], ["F", "2i", 0.1063, 0.0031, 0.746], ["F", "2i", 0.1812, 0.6596, 0.0733], ["F", "2i", 0.2272, 0.3475, 0.4152], ["F", "2i", 0.3428, 0.1962, 0.0611], ["F", "2i", 0.2936, 0.5211, 0.7079], ["F", "2i", 0.3629, 0.8093, 0.4026]], "relaxed_in": "r²SCAN", "starting_structure": "a guess, made by putting other elements into another crystal's structure, and relaxing or resizing it with learned potentials"}, "ground_state": {"method": "r²SCAN", "program": "our DFT code", "energy_above_hull_meV_per_atom": 0, "magnetic_order": "ferrimagnetic", "kind_of_order_is_decided_in_this_method": false}, "notes_on_the_results": {"notes": ["Within 1.5 eV of the Fermi level the density of states, per eV and atom and averaged over about 0.1 eV, is highest (1.58) at −1.10 eV. Within 1.5 eV of the Fermi level it is lowest (0.048) at +0.10 eV."]}, "run_times": {"this_property": ["Our DFT code, r²SCAN single point with density of states (16 atoms, 245 k-points, 1,404-point k-mesh for the density of states, spin-polarised): 2.8 min on 16 vCPUs (AMD EPYC)."]}}